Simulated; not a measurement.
{"property": "local vibrational modes of a defect", "host": "zircon, ZrSiO₄", "formula": "ZrSiO4", "defect": "P on a site of Si paired with an interstitial H", "symbol": "P_Si–H_i", "charge": "-2", "space_group_of_the_host": "I4_1/amd", "series": ["Local modes of an interstitial H paired with another defect, in zircon, ZrSiO₄", "Local modes of P_Si–H_i in zircon, ZrSiO₄, by charge", "Local modes of P_Si–H_i(-2) across hosts"], "method": "Every value is calculated by DFT, and not measured, in the plane-wave PAW program VASP 6.6.1, and is in the meta-GGA r²SCAN unless it's under another method's name. The cell has 96 sites, on the lattice of r²SCAN in our DFT code, with one mean-value k-point, a cutoff of 500 eV and the PAW files H_GW, O_GW_new, P_GW, Si and Zr_sv_GW. Its charge has a uniform background, and its forces no correction for that. Each run began with a rough one in PBEsol, from neutral atoms, whose mismatch in charge can set off a BRMIX warning there. The form and spin that it starts from were the lowest at this charge in HSE06, in a search of many sites, shapes and spins in our DFT code, on an earlier build, in which this charge is stable for some Fermi levels. That leaves out states whose carrier spreads into the host's bands. Such a search misses a lower form in about 4% of cases. r²SCAN relaxed that start, and moved the light atom (H#1) by ±0.02 Å along three axes. The other force constants began as the perfect supercell's in r²SCAN, with guessed springs for new bonds. Those that a local mode needs were then calculated, by further moves along it, until at least 95% of it lay along calculated moves. That analysis is by our own code. To compare methods, the screened hybrid HSE06 and the GGAs PBEsol and RPBE were each set to relax the defect in that cell, and to move it there along the highest of those modes, up to three (only the highest of a degenerate set), allowing for a small change in their shape. All keep that one lattice. Each method's own would change its values. A stretch's anharmonic levels solve Schrödinger's equation on r²SCAN's curve along that mode alone. That leaves out its coupling to bends, rotation and the neighbours' own motion, which matters most for H between two atoms or in a strong hydrogen bond. There is no dispersion term, spin–orbit coupling, temperature or zero-point expansion of the lattice.", "lab_check": "For modes of H, r²SCAN passed a check against 43 measured lines, mostly stretches, in Si, Ge, III–V and II–VI compounds and oxides. Taking the anharmonic fundamental where one is given, it was 3.3% off on average and 12% at worst, and its changes between defects in one host were 15% off, with the right sign in all 61 that were over 3%. Ten of those stretches have only a harmonic value, which was 5% too high on average. With the same anharmonic shifts, HSE06 was about 4% off (mostly too high), PBEsol 6% (mostly too low) and RPBE 3%. Over both H and heavier atoms, 45 isotope shifts were 4.6% off. Most of the measured lines were read in abstracts, reviews and tables, and no mode in a gap of the host's bands was among them.", "known_error": "In 95 defects in oxides, nitrides and other crystals with wide gaps, a cell of about twice this size changed local modes by 0.5% on average and 2.6% at most, but for one that relaxed otherwise. A 2×2×2 k-mesh changed those of about 120 defects by 0.2% on average and 3% at most. Harder PAW files at 950 eV changed 115 defects' modes by 0.5% on average and 7% at most. Moving every atom changed three defects' by at most 0.2%. A mode near a band's edge can count as local in one cell and not in another, and one can be missed if it's weakly localised, above all in a gap, or if it lies mostly on a displaced neighbour. Under 1,000 cm⁻¹ HSE06's values, which come from its forces, are now and then rough. ", "definitions": "A local mode here lies outside the perfect crystal's phonon bands (over 1% above their top, or in a gap and 2.5% clear of them), and has at least 30% of its kinetic energy on the light atoms and their neighbours. The defect's other atoms may have modes of their own, which are given apart, and only where they were calculated and lie over 2% above the bands. The point group is that of the atoms within about 3 Å of the defect, to 0.05 Å. Modes that it makes degenerate are given as one, at their mean, since the cell's shape and its k-points can split them, and can lower the point group too. Wavenumbers are harmonic unless they're called anharmonic, and are for each element's commonest isotope. Whether a mode shows in infrared absorption or Raman scattering isn't calculated. A light atom's force constants and own wavenumbers are with every other atom held, along its three principal axes, and aren't lines of a spectrum. Its quartiles are those of the wavenumbers among which its kinetic energy along that axis is shared once all atoms move. Inside the host's bands these are rough, since they rest mostly on the perfect crystal's force constants, and are no sharp lines. A small v is a vacancy.", "notes": ["In the search r²SCAN preferred a somewhat different structure, so in r²SCAN this one may be metastable."], "structure_in_r²SCAN": {"shape": "One P lies 0.95 Å from a 4-fold site of Si, with 1 H at 1.39 Å, 3 O at 1.67 to 1.77 Å and 1 Si at 2.44 Å. One H lies between the sites, with 1 P at 1.39 Å, 5 O at 2.02 to 2.28 Å and 1 Si at 2.33 Å. Those two atoms are 1.39 Å apart.", "point_group": "C1", "atoms_Å": {"H#1": "0.000 0.000 0.000", "P#2": "1.047 0.377 0.827"}, "largest_force_left_eV/Å": 0.006}, "electrons_in_r²SCAN": {"net_spin_μB": 0, "least_gap_within_one_spin_at_the_k_point_eV": 2.96, "energies_of_other_net_spins_above_it_unrelaxed_eV": {"2 μB": 3.23}}, "top_of_the_host's_phonon_bands_in_r²SCAN": "1104 cm⁻¹, from the force constants of a perfect cell of 180 sites. Those lack the long-range field of the longest longitudinal optical waves, which may lie higher, or in a gap. Without that field a gap among the optical bands can also close, and a mode in it then isn't listed.", "local_modes": [{"r²SCAN_wavenumber_cm⁻¹": 2552, "degeneracy": 1, "lies": "131% above the host's phonon bands", "motion": "It mainly stretches P#2–H#1.", "shares_of_its_kinetic_energy": {"H#1": 0.97, "P#2": 0.03}, "moves_for_a_longest_of_1": {"H#1": "-0.76 -0.29 -0.59"}, "changes_of_bonds_with_those_moves": {"H#1–P#2": 1.03}, "direction_of_H#1's_move": "54° from the c axis", "isotopes_in_r²SCAN": [{"change": "D in place of H at H#1", "wavenumber_cm⁻¹": 1832, "shift_cm⁻¹": -720.0, "ratio_of_H's_to_D's": 1.393}], "anharmonic_in_r²SCAN": {"fundamental_cm⁻¹": 2477, "change_from_the_harmonic_%": -2.9, "first_overtone_cm⁻¹": 4886, "fundamental_with_D_cm⁻¹": 1793, "ratio_of_H's_to_D's": 1.382, "change_in_P#2–H#1_in_Å_and_energy_in_eV": ["-0.296 1.712", "-0.148 0.329", "0.000 0.000", "0.148 0.203", "0.296 0.664", "0.444 1.249"]}, "by_method_cm⁻¹": {"r²SCAN": 2552, "HSE06": 2598, "PBEsol": 2400, "RPBE": 2447}, "methods'_range_as_%_of_their_mean": 7.9}, {"r²SCAN_wavenumber_cm⁻¹": 1517, "degeneracy": 1, "lies": "37% above the host's phonon bands", "motion": "H#1 moves across its bond to P#2: a bend, or wag.", "shares_of_its_kinetic_energy": {"H#1": 0.95}, "moves_for_a_longest_of_1": {"H#1": "0.51 0.30 -0.80"}, "direction_of_H#1's_move": "37° from the c axis", "isotopes_in_r²SCAN": [{"change": "D in place of H at H#1", "no_value": "It then mixes with other modes, or no longer counts as local."}], "by_method_cm⁻¹": {"r²SCAN": 1517, "HSE06": 1523, "PBEsol": 1410, "RPBE": 1441}, "methods'_range_as_%_of_their_mean": 7.7}], "light_atoms_in_r²SCAN": [{"atom": "H#1", "neighbours_Å": {"P#2": 1.386}, "principal_axes": [{"axis": "-0.76 -0.29 -0.59", "force_constant_eV/Å²": 23.5, "own_wavenumber_cm⁻¹": 2516, "quartiles_cm⁻¹": [2550, 2550, 2550]}, {"axis": "-0.51 -0.30 0.80", "force_constant_eV/Å²": 8.19, "own_wavenumber_cm⁻¹": 1486, "quartiles_cm⁻¹": [1520, 1520, 1520]}, {"axis": "0.41 -0.91 -0.08", "force_constant_eV/Å²": 1.63, "own_wavenumber_cm⁻¹": 663, "quartiles_cm⁻¹": [510, 600, 680]}], "harmonic_zero_point_energy_saved_by_D_meV": 83}], "bonds_by_method_Å": {"H#1–P#2": {"r²SCAN": 1.386, "HSE06": 1.379, "PBEsol": 1.414, "RPBE": 1.406}}, "host_crystal": {"primitive_cell_Å": ["3.3114 3.3114 2.9940", "-3.3114 -3.3114 2.9940", "3.3114 -3.3114 -2.9940"], "supercell_matrices": {"96 sites": [[2, 0, 0], [0, 2, 0], [0, 0, 2]]}}, "run_times": ["r²SCAN relaxation, force constants and local modes, in VASP, in the small cell (97 atoms): 11,865 s on 16 vCPUs (AMD EPYC).", "HSE06 relaxation and displacements, in VASP, in the small cell (97 atoms): 8,307 s on 32 vCPUs (AMD EPYC).", "PBEsol relaxation and displacements, in VASP, in the small cell (97 atoms): 1,404 s on 16 vCPUs (Intel Xeon).", "RPBE relaxation and displacements, in VASP, in the small cell (97 atoms): 898 s on 16 vCPUs (Intel Xeon).", "r²SCAN single point at another spin, in VASP, in the small cell (97 atoms): 469 s on 16 vCPUs (Intel Xeon)."]}